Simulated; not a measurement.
{"material": "Amm2 KNbO₃(100) on I-4 Cu₂ZnSnSe₄(100)", "family": "junctions of semiconductors and insulators", "design": {"substrate": "Cu2ZnSnSe4", "film": "KNbO3", "fit": 1}, "method": "One abrupt interface between two stoichiometric slabs in vacuum, at 0 K, with the film strained to the substrate. Indices are on the axes of each space group's standard setting. Each crystal was relaxed beforehand in r²SCAN+rVV10 in VASP. The learned potential PET-MAD ranked its faces and endings, and with D3 chose the arrangement, and but for magnetic metals and some other magnets set the film's thinning and inner displacements and each slab's far face, which DFT holds as they are. r²SCAN+rVV10 in our DFT code (PAW, 480 eV, dipole correction) relaxed up to 6 Å on each side of the interface, and the same atoms of each slab alone, for up to three pairs of endings. The values are those of the pair with the highest work of separation less the cost of its two cuts, which is the potential's less what the bare slabs gain in DFT. Band edges are those of the unstrained bulk crystals in HSE06, plus any spin–orbit shift from r²SCAN in VASP, lined up by the atoms' potentials in each slab's middle, and followed to the interface along any field there.", "check_against_measurements": {"summary": "The valence offsets were compared with published measurements on 103 pairs, whatever face was measured, and the conduction offsets on 40, many of them derived from measured gaps. They were 0.91 and 0.93 eV off (root mean square). Half of the valence offsets were within 0.38 eV, but 19 missed by over 1 eV, and the worst by 3.9 eV. Sorted afterwards, those with a face that is said to be made neutral by a partly filled plane, or with a warning of a field, did no better than predicting no change, and those with a gap of over 6 eV were about 1.2 eV off. The work and the dipole are unchecked. About a fifth of the library was added after this comparison: most of its magnets, ordered alloys and semimetals, every crystal of over 24 atoms, and those with Pr, Nd or a noble gas.", "properties": {"valence offset": {"bar": "missed, with a mean error in a change of 0.92 eV, against a bar of 0.35 and 1.76 for predicting no change", "least_change_taken_as_resolved": "0.95 eV"}, "conduction offset": {"bar": "missed, with a mean error in a change of 0.70 eV, against a bar of 0.35 and 1.42 for predicting no change", "least_change_taken_as_resolved": "0.95 eV"}}}, "warnings": ["KNbO₃'s bare levels, and so the dipole, are those of its partly filled plane, and may be far from a real surface's.", "Nothing tests whether the two crystals would react, or whether this interface could be grown. Other faces, endings or oxygen contents can give very different values."], "caution": "Some of these results are doubtful; see the notes after them.", "substrate": {"formula": "Cu2ZnSnSe4", "space_group": "I-4", "lattice_lengths_A": [5.678, 5.678, 11.33], "face": "(100)", "cells_in_the_ending": 1, "outer_planes_before_relaxing": "Se₂, Cu₂ZnSn at 1.5 Å, Se₄ at 2.9 Å", "hse06_gap_eV": 0.76, "r2scan_rvv10_gap_without_spin_orbit_coupling_eV": 0.08, "spin_orbit_coupling_included": true, "bare_ionisation_energy_eV": 5.29, "bare_electron_affinity_eV": 4.52}, "film": {"formula": "KNbO3", "space_group": "Amm2", "lattice_lengths_A": [3.965, 5.683, 5.701], "face": "(100)", "cells_in_the_ending": 2, "outer_planes_before_relaxing": "KO, Nb₂O₄ at 2.0 Å", "note": "The lattice lengths are the unstrained crystal's, and the bare levels the strained film's.", "hse06_gap_eV": 3.29, "r2scan_rvv10_gap_without_spin_orbit_coupling_eV": 2.38, "spin_orbit_coupling_included": true, "bare_ionisation_energy_eV": 5.42, "bare_electron_affinity_eV": 2.13}, "fit": "4 cells of KNbO₃(100) on 1 of Cu₂ZnSnSe₄(100), with [001] along [010], in 64.3 Å² and 164 atoms; the film is strained by −0.3% and −0.4% in the plane and +0.2% along its normal", "values": {"valence_offset_eV": -2.71, "conduction_offset_eV": -0.19, "work_of_separation_J_per_m2": 0.36, "shortest_distance_across_A": 1.86, "interface_dipole_eV": -2.58, "alignment": "staggered (type II), with the lower conduction edge in KNbO₃ and the higher valence edge in Cu₂ZnSnSe₄"}, "standard_errors": {"valence_offset_eV": 0.2, "conduction_offset_eV": 0.2, "interface_dipole_eV": 0.2}, "definitions": {"valence_offset_eV": "The film's valence edge less the substrate's.", "conduction_offset_eV": "The film's conduction edge less the substrate's.", "work_of_separation_J_per_m2": "The energy to part the interface into two relaxed slabs, with the film still strained.", "shortest_distance_across_A": "The shortest distance between an atom of the substrate and one of the film.", "interface_dipole_eV": "How far joining raises the film's levels against the substrate's, from where a common vacuum level puts them.", "standard_errors": "Rough allowances for tied endings, a field in a slab, charge in r²SCAN's bands or a semimetal's gap on the k-mesh. They aren't statistical, and leave out the method's own error."}, "search": ["the learned potential PET-MAD, with D3's dispersion, relaxed 64 placings of 2 pairs of endings, and has a work of separation of 0.37 J/m² for this one", "Cu₂ZnSnSe₄ ends, before relaxing and in one cell of its face, in Se₂, Cu₂ZnSn at 1.5 Å, Se₄ at 2.9 Å", "KNbO₃(100) is made neutral by a partly filled outer plane, and ends, before relaxing and in 2 cells of its face, in KO, Nb₂O₄ at 2.0 Å"], "other_endings": ["in the same DFT with Cu₂ZnSnSe₄ ending in another arrangement of the same planes, which ranks 0.14 J/m² behind: valence offset +0.00 eV, conduction offset +2.52 eV, dipole −0.58 eV and work of separation 0.18 J/m² (its joined cell's furthest atom, of Cu, moved 0.98 Å; less sure, for charge in r²SCAN's own bands)"], "bonding": "shortest distance across 1.86 Å (O–Se, the film's atom first); contacts within 1.17 times their covalent radii and 0.7 Å of both atoms' shortest: O–Se 1.6 per nm² at 1.86 Å, K–Se 4.7 per nm² at 3.07–3.65 Å, Nb–Se 1.6 per nm² at 3.08 Å, K–Zn 1.6 per nm² at 3.21 Å, K–Cu 3.1 per nm² at 3.60–3.72 Å", "structure": {"cell_A": [[5.678, 0.0, 0.0], [0.0, 11.33, 0.0], [0.0, 0.0, 57.6]], "symbols": "Se Se Cu Cu Zn Sn Se Se Se Se Cu Cu Zn Sn Se Se Se Se Cu Cu Zn Sn Se Se Se Se Cu Cu Zn Sn Se Se Se Se Cu Cu Zn Sn Se Se Se Se Cu Cu Zn Sn Se Se Se Se Cu Cu Zn Sn Se Se Se Se Cu Cu Zn Sn Se Se K O Nb O O Nb O O K O K O Nb O O Nb O O K O K O Nb O O Nb O O K O K O Nb O O Nb O O K O K O Nb O O Nb O O O K K O Nb O O Nb O O K O K O Nb O O Nb O O K O K O Nb O O Nb O O K O K O Nb O O Nb O O K O K O Nb O O Nb O O O K", "substrate_atoms": 64, "positions_from_the_learned_potential_A": [[4.84, 0.91, 6.98], [0.96, 10.59, 6.85], [2.75, 5.53, 9.22], [0.47, 9.15, 8.58], [2.81, 0.1, 8.36], [0.59, 3.03, 8.06], [1.23, 7.16, 9.65], [4.25, 9.96, 9.73], [4.37, 4.07, 9.76], [1.51, 1.42, 9.93], [5.67, 11.32, 11.14], [2.87, 2.86, 11.22], [5.6, 5.61, 11.17], [2.83, 8.49, 11.23], [4.21, 1.36, 12.52], [1.52, 4.31, 12.57], [1.32, 9.97, 12.68], [4.31, 7.02, 12.72], [2.84, 5.67, 14.04], [0.0, 8.5, 14.04], [2.84, 11.33, 14.04], [0.0, 2.83, 14.04], [1.37, 7.02, 15.36], [4.36, 9.97, 15.41], [4.16, 4.31, 15.51], [1.47, 1.36, 15.56], [0.0, 0.0, 16.88], [2.84, 2.83, 16.88], [0.0, 5.67, 16.88], [2.84, 8.5, 16.88], [4.21, 1.36, 18.2], [1.52, 4.31, 18.25], [1.32, 9.97, 18.35], [4.31, 7.02, 18.4], [2.84, 5.67, 19.72], [0.0, 8.5, 19.72], [2.84, 0.0, 19.72], [0.0, 2.83, 19.72], [1.37, 7.02, 21.04], [4.36, 9.97, 21.09], [4.16, 4.31, 21.19], [1.47, 1.36, 21.24], [0.0, 0.0, 22.56], [2.84, 2.83, 22.56], [0.0, 5.67, 22.56], [2.84, 8.5, 22.56], [4.21, 1.36, 23.88], [1.52, 4.31, 23.93], [1.33, 9.96, 24.02], [4.3, 7.02, 24.08], [2.69, 5.77, 25.42], [0.12, 8.4, 25.43], [2.99, 11.2, 25.36], [5.67, 2.82, 25.43], [1.39, 7.08, 26.92], [4.27, 9.74, 26.74], [4.08, 4.38, 26.84], [1.64, 1.32, 26.83], [0.52, 10.73, 27.43], [2.13, 3.51, 27.73], [5.27, 6.09, 28.2], [2.29, 9.15, 28.6], [0.43, 3.95, 29.25], [4.17, 7.54, 29.76], [4.33, 3.96, 50.75], [4.36, 6.8, 50.65], [1.42, 3.96, 48.47], [0.14, 5.32, 48.75], [0.14, 2.61, 48.75], [4.22, 6.8, 48.89], [2.92, 2.61, 48.76], [2.92, 5.33, 48.76], [4.27, 3.96, 46.65], [1.5, 3.97, 46.63], [1.42, 6.8, 46.68], [4.34, 6.8, 46.57], [1.3, 3.96, 44.62], [0.09, 5.38, 44.62], [0.09, 2.55, 44.62], [4.14, 6.79, 44.62], [2.93, 2.55, 44.62], [2.93, 5.39, 44.62], [4.24, 3.96, 42.64], [1.52, 3.97, 42.64], [1.4, 6.8, 42.64], [4.35, 6.81, 42.64], [1.3, 3.96, 40.65], [0.09, 5.38, 40.65], [0.09, 2.55, 40.65], [4.14, 6.79, 40.65], [2.93, 2.55, 40.65], [2.93, 5.39, 40.65], [4.24, 3.96, 38.66], [1.52, 3.97, 38.66], [1.4, 6.8, 38.66], [4.35, 6.81, 38.66], [1.3, 3.96, 36.68], [0.09, 5.38, 36.68], [0.09, 2.55, 36.68], [4.14, 6.79, 36.68], [2.93, 2.55, 36.68], [2.93, 5.39, 36.68], [4.24, 3.99, 34.64], [1.5, 3.93, 34.65], [1.4, 6.81, 34.68], [4.35, 6.77, 34.67], [1.33, 3.96, 32.64], [0.08, 5.36, 32.63], [0.12, 2.49, 32.57], [4.17, 6.83, 32.78], [3.0, 2.5, 32.59], [2.93, 5.43, 32.65], [1.59, 3.99, 30.71], [1.39, 6.69, 30.75], [4.33, 9.63, 50.75], [4.36, 1.13, 50.65], [1.42, 9.63, 48.47], [0.14, 10.99, 48.75], [0.14, 8.27, 48.75], [4.22, 1.13, 48.89], [2.92, 8.27, 48.76], [2.92, 10.99, 48.76], [4.27, 9.63, 46.65], [1.5, 9.63, 46.63], [1.42, 1.13, 46.68], [4.34, 1.13, 46.57], [1.3, 9.62, 44.62], [0.09, 11.05, 44.62], [0.09, 8.22, 44.62], [4.14, 1.12, 44.62], [2.93, 8.22, 44.62], [2.93, 11.05, 44.62], [4.24, 9.63, 42.64], [1.52, 9.64, 42.64], [1.4, 1.13, 42.64], [4.35, 1.14, 42.64], [1.3, 9.62, 40.65], [0.09, 11.05, 40.65], [0.09, 8.22, 40.65], [4.14, 1.12, 40.65], [2.93, 8.22, 40.65], [2.93, 11.05, 40.65], [4.24, 9.63, 38.66], [1.52, 9.64, 38.66], [1.4, 1.13, 38.66], [4.35, 1.14, 38.66], [1.3, 9.62, 36.68], [0.09, 11.05, 36.68], [0.09, 8.22, 36.68], [4.14, 1.12, 36.68], [2.93, 8.22, 36.68], [2.93, 11.05, 36.68], [4.25, 9.62, 34.66], [1.49, 9.67, 34.69], [1.42, 1.11, 34.67], [4.37, 1.14, 34.68], [1.33, 9.62, 32.55], [0.08, 11.1, 32.52], [0.08, 8.19, 32.68], [4.23, 1.12, 32.84], [2.91, 8.18, 32.77], [2.96, 11.11, 32.61], [1.65, 9.51, 30.75], [1.47, 1.09, 30.49]], "relaxed_positions_A": [[4.84, 0.91, 6.98], [0.96, 10.59, 6.85], [2.75, 5.53, 9.22], [0.47, 9.15, 8.58], [2.81, 0.1, 8.36], [0.59, 3.03, 8.06], [1.23, 7.16, 9.65], [4.25, 9.96, 9.73], [4.37, 4.07, 9.76], [1.51, 1.42, 9.93], [5.67, 11.32, 11.14], [2.87, 2.86, 11.22], [5.6, 5.61, 11.17], [2.83, 8.49, 11.23], [4.21, 1.36, 12.52], [1.52, 4.31, 12.57], [1.32, 9.97, 12.68], [4.31, 7.02, 12.72], [2.84, 5.67, 14.04], [0.0, 8.5, 14.04], [2.84, 11.33, 14.04], [0.0, 2.83, 14.04], [1.37, 7.02, 15.36], [4.36, 9.97, 15.41], [4.16, 4.31, 15.51], [1.47, 1.36, 15.56], [0.0, 0.0, 16.88], [2.84, 2.83, 16.88], [0.0, 5.67, 16.88], [2.84, 8.5, 16.88], [4.21, 1.36, 18.2], [1.52, 4.31, 18.25], [1.32, 9.97, 18.35], [4.31, 7.02, 18.4], [2.84, 5.67, 19.72], [0.0, 8.5, 19.72], [2.84, 0.0, 19.72], [0.0, 2.83, 19.72], [1.37, 7.02, 21.04], [4.36, 9.97, 21.09], [4.16, 4.31, 21.19], [1.47, 1.36, 21.24], [0.0, 0.0, 22.56], [2.84, 2.83, 22.56], [0.0, 5.67, 22.56], [2.84, 8.5, 22.56], [4.21, 1.36, 23.88], [1.52, 4.31, 23.93], [1.31, 9.94, 24.03], [4.31, 7.02, 24.08], [2.75, 5.74, 25.41], [0.09, 8.42, 25.47], [2.95, 11.22, 25.34], [5.66, 2.83, 25.42], [1.4, 7.03, 26.9], [4.27, 9.79, 26.74], [4.08, 4.35, 26.88], [1.61, 1.33, 26.85], [0.54, 10.72, 27.47], [2.09, 3.53, 27.73], [5.24, 6.13, 28.17], [2.3, 9.1, 28.48], [0.38, 3.93, 29.27], [4.19, 7.56, 29.78], [4.34, 3.98, 50.76], [4.37, 6.81, 50.66], [1.42, 3.98, 48.48], [0.14, 5.34, 48.76], [0.14, 2.62, 48.76], [4.22, 6.81, 48.9], [2.93, 2.62, 48.77], [2.93, 5.34, 48.77], [4.27, 3.97, 46.66], [1.51, 3.98, 46.64], [1.42, 6.81, 46.69], [4.35, 6.81, 46.58], [1.31, 3.97, 44.64], [0.09, 5.4, 44.63], [0.09, 2.57, 44.63], [4.15, 6.8, 44.64], [2.93, 2.56, 44.63], [2.93, 5.4, 44.63], [4.25, 3.98, 42.65], [1.52, 3.99, 42.65], [1.41, 6.81, 42.65], [4.36, 6.82, 42.65], [1.31, 3.97, 40.66], [0.09, 5.4, 40.66], [0.09, 2.57, 40.66], [4.15, 6.8, 40.66], [2.93, 2.56, 40.66], [2.93, 5.4, 40.66], [4.25, 3.98, 38.68], [1.52, 3.99, 38.68], [1.41, 6.81, 38.68], [4.36, 6.82, 38.68], [1.31, 3.97, 36.69], [0.09, 5.4, 36.69], [0.09, 2.57, 36.69], [4.15, 6.8, 36.69], [2.93, 2.56, 36.69], [2.93, 5.4, 36.69], [4.25, 4.0, 34.64], [1.5, 3.95, 34.68], [1.4, 6.83, 34.68], [4.35, 6.78, 34.69], [1.36, 3.97, 32.65], [0.09, 5.38, 32.65], [0.11, 2.51, 32.61], [4.18, 6.85, 32.78], [3.0, 2.52, 32.6], [2.94, 5.44, 32.66], [1.54, 3.97, 30.73], [1.4, 6.7, 30.73], [4.34, 9.64, 50.76], [4.37, 1.15, 50.66], [1.42, 9.64, 48.48], [0.14, 11.0, 48.76], [0.14, 8.29, 48.76], [4.22, 1.14, 48.9], [2.93, 8.29, 48.77], [2.93, 11.0, 48.77], [4.27, 9.64, 46.66], [1.51, 9.64, 46.64], [1.42, 1.14, 46.69], [4.35, 1.15, 46.58], [1.31, 9.63, 44.64], [0.09, 11.06, 44.63], [0.09, 8.23, 44.63], [4.15, 1.14, 44.64], [2.93, 8.23, 44.63], [2.93, 11.06, 44.63], [4.25, 9.64, 42.65], [1.52, 9.65, 42.65], [1.41, 1.14, 42.65], [4.36, 1.15, 42.65], [1.31, 9.63, 40.66], [0.09, 11.06, 40.66], [0.09, 8.23, 40.66], [4.15, 1.14, 40.66], [2.93, 8.23, 40.66], [2.93, 11.06, 40.66], [4.25, 9.64, 38.68], [1.52, 9.65, 38.68], [1.41, 1.14, 38.68], [4.36, 1.15, 38.68], [1.31, 9.63, 36.69], [0.09, 11.06, 36.69], [0.09, 8.23, 36.69], [4.15, 1.14, 36.69], [2.93, 8.23, 36.69], [2.93, 11.06, 36.69], [4.25, 9.63, 34.66], [1.5, 9.68, 34.73], [1.42, 1.11, 34.67], [4.35, 1.15, 34.7], [1.34, 9.63, 32.55], [0.08, 11.13, 32.54], [0.08, 8.2, 32.7], [4.24, 1.14, 32.85], [2.92, 8.19, 32.77], [2.96, 11.13, 32.63], [1.64, 9.53, 30.78], [1.51, 1.09, 30.49]], "largest_force_eV_per_A": 0.067}, "notes_on_the_results": {"known_limit": "An outer plane is only partly filled on Cu₂ZnSnSe₄(100) (which keeps Se₂ of a plane of Se₄). Such a face's bare levels may be far from a real surface's, and so may the line-up where the crystals hardly bond. The comparison with measurements didn't count these among its partly filled polar planes. Our DFT code often warns that a k-mesh, which is shifted off Γ, lacks the crystal's symmetry. For 107 bulk crystals with that warning, the HSE06 gaps were within 0.1 eV of VASP's. Its effect on the slabs is untested. ", "warnings": ["r²SCAN all but closes Cu₂ZnSnSe₄'s gap, so its edges are less sure.", "In r²SCAN's narrower gaps the two crystals' bands overlap, so charge that passes between them may make the offsets too small.", "The joined cell has rearranged, moving an atom of Se in Cu₂ZnSnSe₄ by 1.2 Å, and another search could end elsewhere."]}, "run_times": ["structure search with the learned potential PET-MAD and D3 (164 atoms): 508 s on 16 vCPUs (AMD EPYC).", "r²SCAN+rVV10 potentials and edges of a bulk crystal in our DFT code, 2 runs (5 to 8 atoms): 8 to 9 s each on 16 vCPUs (AMD EPYC, Intel Xeon).", "HSE06 band edges of a bulk crystal in our DFT code, 2 runs (5 to 8 atoms): 6 to 23 s each on 16 vCPUs (AMD EPYC, Intel Xeon).", "r²SCAN+rVV10 relaxation of a slab in our DFT code, 5 runs (64 to 164 atoms): 93 to 1,117 s each on 16 vCPUs (AMD EPYC, Intel Xeon).", "r²SCAN+rVV10 single point of a slab in our DFT code, 5 runs (64 to 164 atoms): 28 to 335 s each on 16 vCPUs (AMD EPYC, Intel Xeon)."]}